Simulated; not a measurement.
{"formula": "GaHf5S8", "space_group": "C2/m", "property": "orbital make-up of the electronic states", "method": {"name": "r²SCAN, with Löwdin's projections of the states", "program": "our DFT code", "known_error": "In our tests on 61 crystals, our DFT code and VASP agreed within 0.05 eV on a centre and 1 point on a share nine times in ten, but another choice of orbitals often changes a share by 10 to 60% of itself, and typically moves a centre by 0.1 eV, or by 0.3 for an early metal's d and 0.7 for a metal's p."}, "notes": ["Our DFT code projects the states on free atoms' orbitals, made orthogonal by Löwdin's method, and our own script averages over energy, so counts and shares are approximate.", "A shell's centre is the mean energy of the middle 80% of its filled states, over all its element's atoms, and its marks are the means around their 10% and 90% points. Its count includes its share of the bonds, so a formally empty shell has one too.", "Energies are from the Fermi level, and states are counted down to −17 eV. A shell may have gaps between its marks, so its centre is a mean and needn't be a level. Weight in a distant band can pull a mark far out, and the centre too.", "Densities of states are of both spins, and are converged to about 5%, except beside narrow peaks and in dips. Those at the Fermi level are averaged over about 0.1 eV, so beside a steep edge they take in its tail.", "The rest of the states lies in shells that aren't named, such as most elements' outer s, or in no orbital, as between the atoms. Most metals' empty p shells aren't projected on, so their neighbours' counts and shares take in part of that weight.", "These states are calculated without spin–orbit coupling, which would split Hf 5d."], "structure": {"cell": {"a": 18.382, "b": 3.553, "c": 9.396, "beta": 104.16}, "sites": [["Ga", "2a", 0, 0, 0], ["Hf", "2d", 0, 0.5, 0.5], ["Hf", "4i", 0.1672, 0, 0.4924], ["Hf", "4i", 0.2061, 0, 0.8502], ["S", "4i", 0.0763, 0, 0.6642], ["S", "4i", 0.2585, 0, 0.3258], ["S", "4i", 0.3398, 0, 0.0016], ["S", "4i", 0.4106, 0, 0.6691]], "relaxed_in": "r²SCAN", "starting_structure": "a guess, made by putting other elements into a known structure and scaling its cell"}, "values": {"filled_shells": {"Ga 4s": {"electrons_per_atom": 1.9, "centre_eV": -5.49, "lower_mark_eV": -7.0, "upper_mark_eV": -3.6}, "Ga 4p": {"electrons_per_atom": 0.9, "centre_eV": null, "lower_mark_eV": null, "upper_mark_eV": -0.2}, "Hf 5d": {"electrons_per_atom": 2.9, "centre_eV": null, "lower_mark_eV": null, "upper_mark_eV": -0.4}, "S 3p": {"electrons_per_atom": 4.6, "centre_eV": -4.6, "lower_mark_eV": -6.6, "upper_mark_eV": -3.0}}, "states_at_the_fermi_level_per_eV_per_atom": 0.52, "mean_states_per_eV_per_atom_in_ranges_from_the_fermi_level": {"−1.5 to 0 eV": 0.24, "−0.3 to 0 eV": 0.39, "0 to 0.3 eV": 0.41, "0 to 1.5 eV": 0.5}, "shares_at_the_fermi_level_percent": {"Hf 5d": 73, "S 3p": 12, "Ga 4p": 8, "the rest": 7}, "states_at_the_fermi_level_per_eV_per_atom_of_its_element": {"Ga 4s": 0.022, "Ga 4p": 0.56, "Hf 5d": 1.07, "S 3p": 0.11}}, "ground_state": {"method": "r²SCAN", "program": "our DFT code", "energy_above_hull_meV_per_atom": 121, "magnetic_order": "none"}, "notes_on_the_results": {"notes": ["Part of Ga 4p lies far down, among the s bands, which pull its lower mark down to −11.7 eV, and can pull its centre too, which comes out at −4.04 eV, so neither is given as a value.", "Part of Hf 5d lies far down, among the s bands, which pull its lower mark down to −11.8 eV, and can pull its centre too, which comes out at −4.42 eV, so neither is given as a value.", "Within 1.5 eV of the Fermi level the density of states, per eV and atom and averaged over about 0.1 eV, is highest (0.72) at +0.90 eV. Unaveraged, it is under 0.002, as in a gap or a very light band, from about −2.07 to −1.17 eV."]}, "run_times": {"this_property": ["Our DFT code, r²SCAN single point with density of states (14 atoms, 400 k-points, 2,888-point k-mesh for the density of states): 1.8 min on 16 vCPUs (AMD EPYC)."]}}